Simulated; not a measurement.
{"material": "Fm-3m TiC(100) on P6₃/mmc Sc₂O₂S(0001)", "family": "metals on semiconductors and insulators", "design": {"substrate": "Sc2O2S", "film": "TiC", "fit": 1}, "method": "One abrupt interface between two stoichiometric slabs in vacuum, at 0 K, with the film strained to the substrate. Indices are on the axes of each space group's standard setting. Each crystal was relaxed beforehand in r²SCAN+rVV10 in VASP. The learned potential PET-MAD ranked its faces and endings, and with D3 chose the arrangement, and but for magnetic metals and some other magnets set the film's thinning and inner displacements and each slab's far face, which DFT holds as they are. r²SCAN+rVV10 in our DFT code (PAW, 480 eV, dipole correction) relaxed up to 6 Å on each side of the interface, and the same atoms of each slab alone, for up to three pairs of endings. The values are those of the pair with the highest work of separation less the cost of its two cuts, which is the potential's less what the bare slabs gain in DFT. Band edges are those of the unstrained bulk crystals in HSE06, plus any spin–orbit shift from r²SCAN in VASP, lined up by the atoms' potentials in each slab's middle, and followed to the interface along any field there.", "check_against_measurements": {"summary": "The barriers were compared with published measurements on 249 pairs, whatever face was measured and with a pair's two barriers related by its measured gap, and were 0.45 eV off for electrons and 0.53 for holes (root mean square), with the largest misses on wide gaps. Their differences between two substrates under one metal beat predicting none, though for electrons only narrowly without the gaps of over 5 eV, but those between two metals on one substrate didn't: they were 0.44 eV off against 0.38, though 70% of those measured at 0.2 eV or more had the right sign. The works were compared with those of 62 pairs, mostly from liquid drops on ceramics or glass and then raised by 28% (the median by which the solid metals' calculated surface energies exceed their liquids' measured surface tensions), and were 0.76 J/m² too high on average, most of all on nitrides, SiC and diamond, and their differences were worse than predicting none (1.04 against 0.54 J/m²). The dipole is unchecked. Where two metals' barriers were calculated to differ by 0.65 eV or more, the measured difference was typically a third of that, so a ranking of metals is the calculation's, and may not hold in real contacts. The 25 electron barriers that were calculated at 0.6 eV or less, with 1.5 eV or more for holes, were 0.5 eV too low on average. About a fifth of the library was added after this comparison: most of its magnets, ordered alloys and semimetals, every crystal of over 24 atoms, and those with Pr, Nd or a noble gas. Eleven electron barriers with those metals, seven of them Cr's, were then 0.77 eV off, or 0.43 without Cr on BN, which was 2.2 eV too low. Three more were stopped unfinished.", "properties": {"electron barrier": {"bar": "missed, with an error in a change of substrate of 0.63 eV, against a bar of 0.40 and 1.31 for predicting no change", "least_change_taken_as_resolved": "0.65 eV"}, "hole barrier": {"bar": "missed, with an error in a change of substrate of 0.80 eV, against a bar of 0.40 and 1.71 for predicting no change", "least_change_taken_as_resolved": "0.8 eV"}}, "failed": {"a barrier's change between two metals on one substrate": "an error of 0.44 eV, against a bar of 0.40 and 0.38 for predicting no change", "work of separation": "an error in a change of 1.04 J/m², against a bar of 0.45 and 0.54 for predicting no change"}}, "warnings": ["Nothing tests how far the two crystals would react in time, or whether this interface could be grown. Other faces, endings or oxygen contents can give very different values."], "caution": "Some of these results are doubtful; see the notes after them.", "substrate": {"formula": "Sc2O2S", "space_group": "P6_3/mmc", "lattice_lengths_A": [3.527, 3.527, 12.538], "face": "(0001)", "cells_in_the_ending": 1, "outer_planes_before_relaxing": "O, Sc at 0.5 Å, S at 2.3 Å", "on_the_relaxed_bare_face": "each element's outermost atom lies at a depth of 0.0 Å for O, 0.6 Å for Sc and 2.4 Å for S", "hse06_gap_eV": 3.24, "r2scan_rvv10_gap_without_spin_orbit_coupling_eV": 2.39, "spin_orbit_coupling_included": false, "bare_ionisation_energy_eV": 5.94, "bare_electron_affinity_eV": 2.7}, "film": {"formula": "TiC", "space_group": "Fm-3m", "lattice_lengths_A": [4.326, 4.326, 4.326], "face": "(100)", "cells_in_the_ending": 1, "outer_planes_before_relaxing": "TiC, TiC at 2.2 Å", "on_the_relaxed_bare_face": "each element's outermost atom lies at a depth of 0.0 Å for C and 0.1 Å for Ti", "note": "The lattice lengths are the unstrained crystal's, and the bare levels the strained film's.", "bare_work_function_eV": 4.64}, "fit": "8 cells of TiC(100) on 7 of Sc₂O₂S(0001), with [01-1] along [1-100], in 75.4 Å² and 201 atoms; the film is strained by +0.9% and −0.1% in the plane and +0.0% along its normal", "values": {"electron_barrier_eV": 2.05, "hole_barrier_eV": 1.19, "work_of_separation_J_per_m2": 1.33, "shortest_distance_across_A": 2.0, "interface_dipole_eV": -0.1}, "standard_errors": {}, "definitions": {"electron_barrier_eV": "The substrate's conduction edge less the Fermi level.", "hole_barrier_eV": "The Fermi level less the substrate's valence edge.", "work_of_separation_J_per_m2": "The energy to part the interface into two relaxed slabs, with the film still strained.", "shortest_distance_across_A": "The shortest distance between an atom of the substrate and one of the film.", "interface_dipole_eV": "How far joining raises the film's levels against the substrate's, from where a common vacuum level puts them."}, "search": ["the learned potential PET-MAD, with D3's dispersion, relaxed 32 placings, and has a work of separation of 1.71 J/m² for this one", "Sc₂O₂S ends, before relaxing and in one cell of its face, in O, Sc at 0.5 Å, S at 2.3 Å", "TiC ends, before relaxing and in one cell of its face, in TiC, TiC at 2.2 Å"], "other_endings": [], "bonding": "shortest distance across 2.00 Å (Ti–O, the film's atom first); contacts within 1.17 times their covalent radii and 0.7 Å of both atoms' shortest: Ti–O 9.3 per nm² at 2.00–2.08 Å, C–Sc 8.0 per nm² at 2.41–2.53 Å, Ti–Sc 1.3 per nm² at 3.41 Å", "structure": {"cell_A": [[0.0, 6.11, 0.0], [-12.346, -3.055, 0.0], [0.0, 0.0, 43.2]], "symbols": "O Sc S Sc O O Sc S Sc O O Sc S Sc O O Sc S Sc O O Sc S Sc O O Sc S Sc O O Sc S Sc O O Sc S Sc O O Sc S Sc O O Sc S Sc O O Sc S Sc O O Sc S Sc O O Sc S Sc O O Sc S Sc O O Sc S Sc O O Sc S Sc O O Sc S Sc O O Sc S Sc O O Sc S Sc O O Sc S Sc O O Sc S Sc O Ti C Ti C Ti C Ti C Ti C Ti C Ti C Ti C Ti C Ti C Ti C Ti C Ti C Ti C Ti C Ti C Ti C Ti C Ti C Ti C Ti C Ti C Ti C Ti C Ti C Ti C Ti C Ti C Ti C Ti C Ti C Ti C Ti C Ti C Ti C Ti C Ti C Ti C Ti C Ti C Ti C Ti C Ti C Ti C Ti C Ti C Ti C Ti C", "substrate_atoms": 105, "positions_from_the_learned_potential_A": [[-10.58, 2.04, 6.55], [-8.82, 1.02, 7.12], [-10.59, -0.0, 8.91], [-8.82, 1.02, 10.69], [-10.59, 2.04, 11.21], [-8.82, 1.02, 12.84], [-10.58, 2.04, 13.36], [-10.58, -0.0, 15.16], [-10.58, 2.04, 16.95], [-8.82, 1.02, 17.47], [-10.56, 2.06, 19.08], [-8.86, 1.02, 19.6], [-10.59, 0.01, 21.29], [-8.85, 0.87, 23.33], [-10.4, 2.07, 23.81], [-7.06, 2.04, 6.55], [-5.3, 1.02, 7.12], [-7.06, -0.0, 8.91], [-5.29, 1.02, 10.69], [-7.06, 2.04, 11.21], [-5.29, 1.02, 12.84], [-7.05, 2.04, 13.36], [-7.05, -0.0, 15.16], [-7.05, 2.04, 16.95], [-5.29, 1.02, 17.47], [-7.05, 2.0, 19.14], [-5.25, 1.02, 19.6], [-7.06, -0.19, 21.71], [-5.29, 0.86, 23.34], [-7.07, 1.91, 23.79], [-8.82, -1.02, 6.55], [-7.06, 4.07, 7.12], [-8.82, 3.05, 8.91], [-7.06, 4.07, 10.69], [-8.82, -1.02, 11.21], [-7.05, 4.07, 12.84], [-8.82, -1.02, 13.36], [-8.82, 3.05, 15.16], [-8.82, -1.02, 16.95], [-7.05, 4.07, 17.47], [-8.78, -1.02, 19.13], [-7.06, 4.03, 19.61], [-8.84, 3.0, 21.47], [-7.06, 3.71, 22.99], [-10.19, -0.67, 23.87], [-3.53, 2.04, 6.55], [-1.77, 1.02, 7.12], [-3.53, -0.0, 8.91], [-1.77, 1.02, 10.69], [-3.53, 2.04, 11.21], [-1.76, 1.02, 12.84], [-3.53, 2.04, 13.36], [-3.53, -0.0, 15.16], [-3.53, 2.04, 16.95], [-1.76, 1.02, 17.47], [-3.55, 2.06, 19.09], [-1.76, 1.03, 19.61], [-3.53, 0.01, 21.29], [-2.2, 0.73, 23.37], [-3.74, 2.07, 23.81], [-5.29, -1.02, 6.55], [-3.53, 4.07, 7.12], [-5.3, 3.05, 8.91], [-3.53, 4.07, 10.69], [-5.3, -1.02, 11.21], [-3.53, 4.07, 12.84], [-5.29, -1.02, 13.36], [-5.29, 3.05, 15.16], [-5.29, -1.02, 16.95], [-3.53, 4.07, 17.47], [-5.33, -1.02, 19.13], [-3.5, 4.09, 19.62], [-5.27, 3.01, 21.47], [-2.85, 3.85, 23.45], [-3.95, -0.67, 23.87], [-0.0, 2.04, 6.55], [-10.59, -2.04, 7.12], [-0.0, 6.11, 8.91], [-10.59, -2.04, 10.69], [-0.0, 2.04, 11.21], [-10.58, -2.04, 12.84], [-12.35, -1.02, 13.36], [0.0, 0.0, 15.16], [-12.35, -1.02, 16.95], [-10.58, -2.04, 17.47], [-12.34, -1.02, 19.08], [-10.61, -2.02, 19.62], [-0.02, 6.09, 21.33], [-11.29, -2.25, 23.45], [-0.68, 2.05, 23.81], [-1.77, 5.09, 6.55], [-0.0, 4.07, 7.12], [-1.77, 3.05, 8.91], [-0.0, 4.07, 10.69], [-1.77, 5.09, 11.21], [-0.0, 4.07, 12.84], [-1.76, 5.09, 13.36], [-1.76, 3.05, 15.16], [-1.76, 5.09, 16.95], [-0.0, 4.07, 17.47], [-1.77, 5.1, 19.08], [-0.0, 4.08, 19.61], [-1.75, 3.04, 21.34], [-11.94, 0.73, 23.36], [-1.12, 5.11, 23.81], [-5.53, 3.72, 36.55], [-3.98, 2.19, 36.65], [-3.98, 2.19, 34.47], [-5.53, 3.72, 34.49], [-5.53, 3.72, 32.33], [-3.98, 2.19, 32.34], [-3.98, 2.19, 30.17], [-5.53, 3.72, 30.17], [-5.52, 3.71, 28.03], [-3.99, 2.2, 28.01], [-3.96, 2.21, 25.86], [-5.56, 3.74, 25.8], [-5.53, 0.67, 36.55], [-3.98, -0.86, 36.65], [-3.98, -0.86, 34.47], [-5.53, 0.66, 34.49], [-5.53, 0.67, 32.33], [-3.98, -0.86, 32.34], [-3.98, -0.86, 30.17], [-5.53, 0.66, 30.17], [-5.51, 0.69, 28.02], [-3.99, -0.86, 28.02], [-4.04, -0.84, 25.86], [-5.54, 0.66, 25.82], [-8.61, 3.72, 36.55], [-7.07, 2.19, 36.65], [-7.07, 2.19, 34.47], [-8.61, 3.72, 34.49], [-8.61, 3.72, 32.33], [-7.07, 2.19, 32.34], [-7.07, 2.19, 30.17], [-8.61, 3.72, 30.17], [-8.61, 3.71, 28.03], [-7.07, 2.19, 28.01], [-7.07, 2.2, 25.84], [-8.58, 3.74, 25.8], [-8.61, 0.67, 36.55], [-7.07, -0.86, 36.65], [-7.07, -0.86, 34.47], [-8.61, 0.66, 34.49], [-8.61, 0.67, 32.33], [-7.07, -0.86, 32.34], [-7.07, -0.86, 30.18], [-8.61, 0.66, 30.17], [-8.62, 0.69, 28.02], [-7.07, -0.86, 28.01], [-7.07, -0.87, 26.0], [-8.6, 0.66, 25.82], [-11.7, -2.39, 36.55], [-10.15, 2.19, 36.65], [-10.15, 2.19, 34.47], [-11.7, -2.39, 34.49], [-11.7, -2.39, 32.33], [-10.15, 2.19, 32.34], [-10.16, 2.19, 30.17], [-11.7, -2.39, 30.17], [-11.69, -2.39, 28.02], [-10.15, 2.19, 28.01], [-10.18, 2.21, 25.86], [-11.66, -2.4, 25.84], [-11.7, 0.67, 36.55], [-10.15, -0.86, 36.65], [-10.15, -0.86, 34.47], [-11.7, 0.66, 34.49], [-11.7, 0.67, 32.33], [-10.15, -0.86, 32.34], [-10.16, -0.86, 30.17], [-11.7, 0.66, 30.18], [-11.7, 0.66, 28.01], [-10.15, -0.86, 28.02], [-10.1, -0.84, 25.86], [-11.74, 0.67, 25.88], [-2.44, 0.67, 36.55], [-0.9, 5.25, 36.65], [-0.9, 5.25, 34.47], [-2.44, 0.66, 34.49], [-2.44, 0.67, 32.33], [-0.9, 5.25, 32.34], [-0.9, 5.25, 30.17], [-2.44, 0.66, 30.18], [-2.43, 0.66, 28.01], [-0.9, 5.24, 28.02], [-0.93, 5.23, 25.87], [-2.4, 0.67, 25.88], [-2.44, 3.72, 36.55], [-0.9, 2.19, 36.65], [-0.9, 2.19, 34.47], [-2.44, 3.72, 34.49], [-2.44, 3.72, 32.33], [-0.9, 2.19, 32.34], [-0.89, 2.19, 30.17], [-2.44, 3.72, 30.17], [-2.45, 3.72, 28.02], [-0.89, 2.19, 28.02], [-0.85, 2.17, 25.87], [-2.48, 3.71, 25.84]], "relaxed_positions_A": [[-10.58, 2.04, 6.55], [-8.82, 1.02, 7.12], [-10.59, -0.0, 8.91], [-8.82, 1.02, 10.69], [-10.59, 2.04, 11.21], [-8.82, 1.02, 12.84], [-10.58, 2.04, 13.36], [-10.58, 0.0, 15.16], [-10.58, 2.04, 16.95], [-8.82, 1.02, 17.47], [-10.56, 2.06, 19.07], [-8.86, 1.02, 19.6], [-10.59, 0.02, 21.3], [-8.86, 0.86, 23.34], [-10.4, 2.07, 23.82], [-7.06, 2.04, 6.55], [-5.3, 1.02, 7.12], [-7.06, -0.0, 8.91], [-5.29, 1.02, 10.69], [-7.06, 2.04, 11.21], [-5.29, 1.02, 12.84], [-7.05, 2.04, 13.36], [-7.05, 0.0, 15.16], [-7.05, 2.04, 16.95], [-5.29, 1.02, 17.47], [-7.06, 1.99, 19.14], [-5.25, 1.02, 19.6], [-7.06, -0.19, 21.73], [-5.27, 0.86, 23.35], [-7.07, 1.92, 23.8], [-8.82, -1.02, 6.55], [-7.06, 4.07, 7.12], [-8.82, 3.05, 8.91], [-7.06, 4.07, 10.69], [-8.82, -1.02, 11.21], [-7.05, 4.07, 12.84], [-8.82, -1.02, 13.36], [-8.82, 3.05, 15.16], [-8.82, -1.02, 16.95], [-7.05, 4.07, 17.47], [-8.78, -1.02, 19.13], [-7.06, 4.03, 19.61], [-8.84, 2.99, 21.46], [-7.06, 3.69, 22.98], [-10.2, -0.66, 23.89], [-3.53, 2.04, 6.55], [-1.77, 1.02, 7.12], [-3.53, -0.0, 8.91], [-1.77, 1.02, 10.69], [-3.53, 2.04, 11.21], [-1.76, 1.02, 12.84], [-3.53, 2.04, 13.36], [-3.53, 0.0, 15.16], [-3.53, 2.04, 16.95], [-1.76, 1.02, 17.47], [-3.55, 2.06, 19.08], [-1.77, 1.02, 19.61], [-3.53, 0.02, 21.3], [-2.18, 0.74, 23.37], [-3.73, 2.07, 23.82], [-5.29, -1.02, 6.55], [-3.53, 4.07, 7.12], [-5.3, 3.05, 8.91], [-3.53, 4.07, 10.69], [-5.3, -1.02, 11.21], [-3.53, 4.07, 12.84], [-5.29, -1.02, 13.36], [-5.29, 3.05, 15.16], [-5.29, -1.02, 16.95], [-3.53, 4.07, 17.47], [-5.33, -1.02, 19.13], [-3.5, 4.09, 19.63], [-5.28, 2.99, 21.46], [-2.84, 3.86, 23.47], [-3.93, -0.66, 23.89], [-0.0, 2.04, 6.55], [-10.59, -2.04, 7.12], [-0.0, 6.11, 8.91], [-10.59, -2.04, 10.69], [-0.0, 2.04, 11.21], [-10.58, -2.04, 12.84], [-12.35, -1.02, 13.36], [0.0, 0.0, 15.16], [-12.35, -1.02, 16.95], [-10.58, -2.04, 17.47], [-12.34, -1.01, 19.08], [-10.61, -2.02, 19.63], [-0.01, 6.09, 21.35], [-11.29, -2.25, 23.47], [-0.67, 2.06, 23.83], [-1.77, 5.09, 6.55], [-0.0, 4.07, 7.12], [-1.77, 3.05, 8.91], [-0.0, 4.07, 10.69], [-1.77, 5.09, 11.21], [0.0, 4.07, 12.84], [-1.76, 5.09, 13.36], [-1.76, 3.05, 15.16], [-1.76, 5.09, 16.95], [0.0, 4.07, 17.47], [-1.77, 5.09, 19.07], [0.0, 4.08, 19.61], [-1.76, 3.04, 21.35], [-11.95, 0.74, 23.36], [-1.12, 5.11, 23.83], [-5.52, 3.72, 36.57], [-3.98, 2.2, 36.67], [-3.98, 2.2, 34.49], [-5.52, 3.72, 34.51], [-5.52, 3.73, 32.35], [-3.98, 2.19, 32.36], [-3.97, 2.19, 30.2], [-5.52, 3.73, 30.19], [-5.52, 3.71, 28.05], [-3.99, 2.2, 28.02], [-3.95, 2.21, 25.88], [-5.56, 3.75, 25.82], [-5.52, 0.67, 36.57], [-3.98, -0.86, 36.67], [-3.98, -0.86, 34.49], [-5.52, 0.67, 34.51], [-5.52, 0.67, 32.35], [-3.98, -0.86, 32.36], [-3.98, -0.86, 30.19], [-5.52, 0.67, 30.19], [-5.51, 0.69, 28.05], [-3.98, -0.86, 28.04], [-4.03, -0.83, 25.88], [-5.53, 0.66, 25.82], [-8.61, 3.72, 36.57], [-7.07, 2.2, 36.67], [-7.07, 2.2, 34.49], [-8.61, 3.72, 34.51], [-8.61, 3.73, 32.35], [-7.07, 2.19, 32.36], [-7.07, 2.19, 30.19], [-8.61, 3.73, 30.18], [-8.61, 3.71, 28.05], [-7.07, 2.19, 28.03], [-7.07, 2.19, 25.85], [-8.57, 3.75, 25.81], [-8.61, 0.67, 36.57], [-7.07, -0.86, 36.67], [-7.07, -0.86, 34.49], [-8.61, 0.67, 34.51], [-8.61, 0.67, 32.35], [-7.07, -0.86, 32.36], [-7.07, -0.86, 30.2], [-8.61, 0.67, 30.19], [-8.62, 0.69, 28.05], [-7.07, -0.86, 28.03], [-7.07, -0.87, 26.02], [-8.6, 0.66, 25.82], [-11.7, -2.39, 36.57], [-10.15, 2.2, 36.67], [-10.15, 2.2, 34.49], [-11.7, -2.39, 34.51], [-11.7, -2.38, 32.35], [-10.15, 2.19, 32.36], [-10.16, 2.2, 30.2], [-11.69, -2.39, 30.19], [-11.68, -2.38, 28.03], [-10.14, 2.2, 28.02], [-10.18, 2.21, 25.88], [-11.66, -2.4, 25.85], [-11.7, 0.67, 36.57], [-10.15, -0.86, 36.67], [-10.15, -0.86, 34.49], [-11.7, 0.67, 34.51], [-11.7, 0.67, 32.35], [-10.15, -0.86, 32.36], [-10.15, -0.86, 30.19], [-11.7, 0.67, 30.19], [-11.7, 0.66, 28.03], [-10.15, -0.86, 28.04], [-10.1, -0.83, 25.88], [-11.73, 0.68, 25.88], [-2.44, 0.67, 36.57], [-0.89, 5.25, 36.67], [-0.89, 5.25, 34.49], [-2.44, 0.67, 34.51], [-2.44, 0.67, 32.35], [-0.89, 5.25, 32.36], [-0.89, 5.25, 30.19], [-2.44, 0.67, 30.19], [-2.43, 0.66, 28.03], [-0.9, 5.25, 28.03], [-0.92, 5.23, 25.89], [-2.4, 0.68, 25.88], [-2.44, 3.72, 36.57], [-0.89, 2.2, 36.67], [-0.89, 2.2, 34.49], [-2.44, 3.72, 34.51], [-2.44, 3.73, 32.35], [-0.89, 2.19, 32.36], [-0.89, 2.19, 30.19], [-2.44, 3.72, 30.19], [-2.45, 3.73, 28.03], [-0.88, 2.19, 28.03], [-0.86, 2.18, 25.89], [-2.47, 3.71, 25.84]], "largest_force_eV_per_A": 0.027}, "notes_on_the_results": {"known_limit": "Against measurements of liquid metals on crystals with a gap, this method's works of separation did worse than predicting no change. They are those of ideal, clean faces, and can be many times the measured ones, above all on diamond, SiC and nitrides. ", "warnings": ["The joined cell has rearranged, moving an atom of O in Sc₂O₂S by 1.4 Å, and another search could end elsewhere.", "The crystals have begun to react or mix, and the values include that. These atoms have lost at least half of their shortest bonds to their own crystal, and are bonded to the other: 1 Sc of Sc₂O₂S (from O to Ti)."]}, "run_times": ["structure search with the learned potential PET-MAD and D3 (201 atoms): 280 s on 16 vCPUs (Intel Xeon).", "r²SCAN+rVV10 potentials and edges of a bulk crystal in our DFT code (10 atoms): 7 s on 16 vCPUs (Intel Xeon).", "HSE06 band edges of a bulk crystal in our DFT code (10 atoms): 10 s on 16 vCPUs (AMD EPYC).", "r²SCAN+rVV10 relaxation of a slab in our DFT code, 3 runs (96 to 201 atoms): 87 to 782 s each on 16 vCPUs (Intel Xeon).", "r²SCAN+rVV10 single point of a slab in our DFT code (201 atoms): 458 s on 60 vCPUs (Intel Xeon).", "r²SCAN+rVV10 single point of a slab in our DFT code, 2 runs (96 to 105 atoms): 74 to 160 s each on 16 vCPUs (Intel Xeon)."]}